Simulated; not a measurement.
{"formula": "Y3RuIn5", "space_group": "P-62m", "property": "orbital make-up of the electronic states", "method": {"name": "r²SCAN, with Löwdin's projections of the states", "program": "our DFT code", "known_error": "In our tests on 61 crystals, our DFT code and VASP agreed within 0.05 eV on a centre and 1 point on a share nine times in ten, but another choice of orbitals often changes a share by 10 to 60% of itself, and typically moves a centre by 0.1 eV, or by 0.3 for an early metal's d and 0.7 for a metal's p."}, "notes": ["Our DFT code projects the states on free atoms' orbitals, made orthogonal by Löwdin's method, and our own script averages over energy, so counts and shares are approximate.", "A shell's centre is the mean energy of the middle 80% of its filled states, over all its element's atoms, and its marks are the means around their 10% and 90% points. Its count includes its share of the bonds, so a formally empty shell has one too.", "Energies are from the Fermi level, and states are counted down to −12 eV, or −17 for Y 4d, In 5s and In 5p. A shell may have gaps between its marks, so its centre is a mean and needn't be a level. Weight in a distant band can pull a mark far out, and the centre too.", "Densities of states are of both spins, and are converged to about 5%, except beside narrow peaks and in dips. Those at the Fermi level are averaged over about 0.1 eV, so beside a steep edge they take in its tail.", "The rest of the states lies in shells that aren't named, such as most elements' outer s, or in no orbital, as between the atoms. Most metals' empty p shells aren't projected on, so their neighbours' counts and shares take in part of that weight.", "The d shell of Y is wide enough to take in part of the neighbours' states, so its weight in the filled states and at the Fermi level can be too high.", "These states are calculated without spin–orbit coupling, which would split In 5p."], "values": {"filled_shells": {"Y 4d": {"electrons_per_atom": 2.0, "centre_eV": -1.75, "lower_mark_eV": -5.6, "upper_mark_eV": -0.3}, "Ru 4d": {"electrons_per_atom": 7.5, "centre_eV": -1.42, "lower_mark_eV": -2.8, "upper_mark_eV": -0.5}, "In 5s": {"electrons_per_atom": 1.0, "centre_eV": -5.92, "lower_mark_eV": -8.1, "upper_mark_eV": -2.5}, "In 5p": {"electrons_per_atom": 2.3, "centre_eV": -2.45, "lower_mark_eV": -6.4, "upper_mark_eV": -0.4}}, "states_at_the_fermi_level_per_eV_per_atom": 0.5, "mean_states_per_eV_per_atom_in_ranges_from_the_fermi_level": {"−1.5 to 0 eV": 0.87, "−0.3 to 0 eV": 0.7, "0 to 0.3 eV": 0.43, "0 to 1.5 eV": 0.33}, "shares_at_the_fermi_level_percent": {"In 5p": 37, "Y 4d": 36, "Ru 4d": 18, "In 5s": 3, "the rest": 6}, "states_at_the_fermi_level_per_eV_per_atom_of_its_element": {"Y 4d": 0.55, "Ru 4d": 0.81, "In 5s": 0.03, "In 5p": 0.33}}, "structure": {"cell": {"a": 7.437, "c": 4.525}, "sites": [["Y", "3f", 0.3897, 0, 0], ["Ru", "1a", 0, 0, 0], ["In", "2d", "1/3", "2/3", 0.5], ["In", "3g", 0.7642, 0, 0.5]], "relaxed_in": "r²SCAN", "starting_structure": "a guess, made by putting other elements into another crystal's structure, and relaxing or resizing it with learned potentials"}, "ground_state": {"method": "r²SCAN", "program": "our DFT code", "energy_above_hull_meV_per_atom": 0, "magnetic_order": "none"}, "notes_on_the_results": {"notes": ["Within 1.5 eV of the Fermi level the density of states, per eV and atom and averaged over about 0.1 eV, is highest (1.15) at −0.70 eV. It stays above half of that from −2.12 to −0.08 eV, which reaches beyond those 1.5 eV. Within 1.5 eV of the Fermi level it is lowest (0.24) at +0.95 eV."]}, "run_times": {"this_property": ["Our DFT code, r²SCAN single point with density of states (9 atoms, 288 k-points, 1,500-point k-mesh for the density of states): 23 s on 16 vCPUs (AMD EPYC)."]}}